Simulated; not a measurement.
{"material": "I4/mcm Ta₂B(101) on P-3m1 BaMg₂Sb₂(10-11)", "family": "metals on semiconductors and insulators", "design": {"substrate": "BaMg2Sb2", "film": "Ta2B", "fit": 1}, "method": "One abrupt interface between two stoichiometric slabs in vacuum, at 0 K, with the film strained to the substrate. Indices are on the axes of each space group's standard setting. Each crystal was relaxed beforehand in r²SCAN+rVV10 in VASP. The learned potential PET-MAD ranked its faces and endings, and with D3 chose the arrangement, and but for magnetic metals and some other magnets set the film's thinning and inner displacements and each slab's far face, which DFT holds as they are. r²SCAN+rVV10 in our DFT code (PAW, 480 eV, dipole correction) relaxed up to 6 Å on each side of the interface, and the same atoms of each slab alone, for up to three pairs of endings. The values are those of the pair with the highest work of separation less the cost of its two cuts, which is the potential's less what the bare slabs gain in DFT. Band edges are those of the unstrained bulk crystals in HSE06, plus any spin–orbit shift from r²SCAN in VASP, lined up by the atoms' potentials in each slab's middle, and followed to the interface along any field there.", "check_against_measurements": {"summary": "The barriers were compared with published measurements on 249 pairs, whatever face was measured and with a pair's two barriers related by its measured gap, and were 0.45 eV off for electrons and 0.53 for holes (root mean square), with the largest misses on wide gaps. Their differences between two substrates under one metal beat predicting none, though for electrons only narrowly without the gaps of over 5 eV, but those between two metals on one substrate didn't: they were 0.44 eV off against 0.38, though 70% of those measured at 0.2 eV or more had the right sign. The works were compared with those of 62 pairs, mostly from liquid drops on ceramics or glass and then raised by 28% (the median by which the solid metals' calculated surface energies exceed their liquids' measured surface tensions), and were 0.76 J/m² too high on average, most of all on nitrides, SiC and diamond, and their differences were worse than predicting none (1.04 against 0.54 J/m²). The dipole is unchecked. Where two metals' barriers were calculated to differ by 0.65 eV or more, the measured difference was typically a third of that, so a ranking of metals is the calculation's, and may not hold in real contacts. The 25 electron barriers that were calculated at 0.6 eV or less, with 1.5 eV or more for holes, were 0.5 eV too low on average. About a fifth of the library was added after this comparison: most of its magnets, ordered alloys and semimetals, every crystal of over 24 atoms, and those with Pr, Nd or a noble gas. Eleven electron barriers with those metals, seven of them Cr's, were then 0.77 eV off, or 0.43 without Cr on BN, which was 2.2 eV too low. Three more were stopped unfinished.", "properties": {"electron barrier": {"bar": "missed, with an error in a change of substrate of 0.63 eV, against a bar of 0.40 and 1.31 for predicting no change", "least_change_taken_as_resolved": "0.65 eV"}, "hole barrier": {"bar": "missed, with an error in a change of substrate of 0.80 eV, against a bar of 0.40 and 1.71 for predicting no change", "least_change_taken_as_resolved": "0.8 eV"}}, "failed": {"a barrier's change between two metals on one substrate": "an error of 0.44 eV, against a bar of 0.40 and 0.38 for predicting no change", "work of separation": "an error in a change of 1.04 J/m², against a bar of 0.45 and 0.54 for predicting no change"}}, "known_limit": "Against measurements of liquid metals on crystals with a gap, this method's works of separation did worse than predicting no change. They are those of ideal, clean faces, and can be many times the measured ones, above all on diamond, SiC and nitrides.", "warnings": ["Nothing tests how far the two crystals would react in time, or whether this interface could be grown. Other faces, endings or oxygen contents can give very different values."], "substrate": {"formula": "BaMg2Sb2", "space_group": "P-3m1", "lattice_lengths_A": [4.776, 4.776, 8.149], "face": "(10-11)", "cells_in_the_ending": 1, "outer_planes_before_relaxing": "Mg, BaSb at 1.0 Å, Sb at 1.3 Å, Mg at 2.1 Å", "on_the_relaxed_bare_face": "each element's outermost atom lies at a depth of 0.0 Å for Mg, 0.3 Å for Sb and 0.6 Å for Ba", "hse06_gap_eV": 1.17, "r2scan_rvv10_gap_without_spin_orbit_coupling_eV": 1.16, "spin_orbit_coupling_included": true, "bare_ionisation_energy_eV": 3.87, "bare_electron_affinity_eV": 2.71}, "film": {"formula": "Ta2B", "space_group": "I4/mcm", "lattice_lengths_A": [5.768, 5.768, 4.861], "face": "(101)", "cells_in_the_ending": 1, "outer_planes_before_relaxing": "Ta, B at 0.3 Å, Ta at 0.6 Å, Ta at 1.9 Å", "on_the_relaxed_bare_face": "each element's outermost atom lies at a depth of 0.0 Å for Ta and 0.5 Å for B", "note": "The lattice lengths are the unstrained crystal's, and the bare levels the strained film's.", "bare_work_function_eV": 3.65}, "fit": "2 cells of Ta₂B(101) on 1 of BaMg₂Sb₂(10-11), with [1-1-1] along [1-210], in 43.6 Å² and 72 atoms; the film is strained by +0.9% and −0.6% in the plane and +0.0% along its normal", "values": {"electron_barrier_eV": 0.16, "hole_barrier_eV": 1.0, "work_of_separation_J_per_m2": 1.99, "shortest_distance_across_A": 2.32, "interface_dipole_eV": 0.78}, "standard_errors": {}, "definitions": {"electron_barrier_eV": "The substrate's conduction edge less the Fermi level.", "hole_barrier_eV": "The Fermi level less the substrate's valence edge.", "work_of_separation_J_per_m2": "The energy to part the interface into two relaxed slabs, with the film still strained.", "shortest_distance_across_A": "The shortest distance between an atom of the substrate and one of the film.", "interface_dipole_eV": "How far joining raises the film's levels against the substrate's, from where a common vacuum level puts them."}, "search": ["the learned potential PET-MAD, with D3's dispersion, relaxed 32 placings, and has a work of separation of 2.13 J/m² for this one", "BaMg₂Sb₂ ends, before relaxing and in one cell of its face, in Mg, BaSb at 1.0 Å, Sb at 1.3 Å, Mg at 2.1 Å", "Ta₂B ends, before relaxing and in one cell of its face, in Ta, B at 0.3 Å, Ta at 0.6 Å, Ta at 1.9 Å"], "other_endings": [], "bonding": "shortest distance across 2.32 Å (B–Mg, the film's atom first); contacts within 1.17 times their covalent radii and 0.7 Å of both atoms' shortest: B–Mg 2.3 per nm² at 2.32 Å, Ta–Mg 4.6 per nm² at 2.85–3.36 Å, Ta–Sb 11.5 per nm² at 2.96–3.40 Å, B–Ba 2.3 per nm² at 3.00 Å, Ta–Ba 2.3 per nm² at 3.10 Å", "structure": {"cell_A": [[4.776, 0.0, 0.0], [-2.388, 9.139, 0.0], [0.0, 0.0, 46.08]], "symbols": "Mg Sb Ba Sb Mg Mg Sb Ba Sb Mg Mg Sb Ba Sb Mg Mg Sb Ba Sb Mg Mg Sb Ba Sb Mg Mg Sb Ba Sb Mg Ta B Ta Ta B Ta Ta B Ta Ta B Ta Ta B Ta Ta B Ta Ta B Ta Ta B Ta Ta B Ta Ta B Ta Ta B Ta Ta B Ta Ta B Ta Ta B Ta", "substrate_atoms": 30, "positions_from_the_learned_potential_A": [[2.39, 4.94, 6.58], [0.0, 6.35, 6.94], [2.39, 8.93, 7.16], [2.39, 2.32, 7.41], [0.0, 3.67, 8.31], [0.0, 6.78, 9.8], [2.39, 8.21, 10.61], [2.39, 1.65, 10.88], [-0.0, 4.23, 11.12], [2.39, 5.63, 11.95], [2.39, 8.68, 13.5], [2.39, 0.95, 14.33], [0.0, 3.52, 14.57], [2.39, 6.1, 14.81], [0.0, 7.5, 15.64], [2.39, 1.41, 17.19], [0.0, 2.82, 18.02], [2.39, 5.39, 18.26], [-0.0, 7.97, 18.5], [0.0, 0.24, 19.33], [-0.0, 3.29, 20.87], [2.39, 4.69, 21.71], [-0.02, 7.28, 21.93], [0.03, 0.7, 22.17], [2.44, 2.08, 22.9], [2.26, 5.12, 24.48], [-0.21, 6.49, 25.49], [2.16, 8.92, 25.55], [2.52, 2.49, 25.79], [0.2, 3.8, 26.31], [1.58, 8.15, 39.5], [1.43, 5.71, 39.05], [-0.83, 6.28, 39.01], [2.77, 4.18, 37.75], [0.44, 4.92, 37.55], [1.51, 7.02, 37.09], [-0.9, 6.26, 35.91], [0.2, 8.38, 35.47], [1.45, 4.47, 35.28], [1.45, 6.88, 34.03], [-0.94, 7.48, 33.72], [-0.95, 5.04, 33.41], [1.42, 4.46, 32.15], [2.69, 6.62, 31.98], [0.25, 7.12, 31.52], [-1.12, 5.02, 30.32], [1.22, 5.5, 29.79], [2.57, 7.65, 29.68], [0.16, 7.09, 28.36], [0.25, 4.72, 28.46], [2.59, 5.24, 27.77], [0.38, 3.58, 39.5], [0.24, 1.14, 39.05], [2.76, 1.71, 39.01], [-0.81, 8.75, 37.75], [4.03, 0.35, 37.55], [0.32, 2.45, 37.09], [2.68, 1.69, 35.91], [3.78, 3.81, 35.47], [-2.13, 9.03, 35.28], [0.26, 2.31, 34.03], [2.64, 2.91, 33.72], [2.63, 0.47, 33.41], [-2.16, 9.01, 32.16], [1.49, 2.05, 31.99], [3.82, 2.57, 31.55], [2.48, 0.43, 30.37], [0.03, 0.92, 29.91], [1.35, 3.08, 29.75], [3.72, 2.5, 28.48], [3.84, 0.18, 28.46], [1.41, 0.81, 27.97]], "relaxed_positions_A": [[2.39, 4.94, 6.58], [0.0, 6.35, 6.94], [2.39, 8.93, 7.16], [2.39, 2.32, 7.41], [0.0, 3.67, 8.31], [0.0, 6.78, 9.8], [2.39, 8.21, 10.61], [2.39, 1.65, 10.88], [0.0, 4.23, 11.12], [2.39, 5.63, 11.95], [2.39, 8.68, 13.5], [2.39, 0.95, 14.33], [0.0, 3.52, 14.57], [2.39, 6.1, 14.81], [0.0, 7.5, 15.64], [2.39, 1.41, 17.19], [0.0, 2.82, 18.02], [2.39, 5.39, 18.26], [0.0, 7.97, 18.5], [0.0, 0.24, 19.33], [0.0, 3.29, 20.87], [2.39, 4.69, 21.71], [-0.01, 7.27, 21.97], [0.02, 0.7, 22.16], [2.42, 2.08, 22.95], [2.3, 5.15, 24.52], [-0.16, 6.53, 25.5], [2.18, 8.97, 25.6], [2.53, 2.51, 25.82], [0.23, 3.84, 26.37], [1.57, 8.14, 39.55], [1.42, 5.7, 39.1], [-0.83, 6.27, 39.05], [2.77, 4.17, 37.8], [0.44, 4.91, 37.59], [1.51, 7.01, 37.13], [-0.91, 6.25, 35.95], [0.19, 8.37, 35.51], [1.44, 4.46, 35.32], [1.44, 6.87, 34.07], [-0.95, 7.47, 33.76], [-0.96, 5.03, 33.45], [1.41, 4.44, 32.21], [2.64, 6.59, 31.97], [0.23, 7.12, 31.57], [-1.09, 5.02, 30.37], [1.23, 5.52, 29.88], [2.57, 7.67, 29.7], [0.17, 7.09, 28.41], [0.25, 4.72, 28.51], [2.59, 5.22, 27.87], [0.37, 3.57, 39.55], [0.23, 1.13, 39.1], [2.75, 1.7, 39.05], [-0.82, 8.74, 37.8], [4.02, 0.34, 37.59], [0.31, 2.44, 37.13], [2.68, 1.68, 35.95], [3.77, 3.8, 35.51], [-2.14, 9.03, 35.32], [0.25, 2.3, 34.07], [2.63, 2.9, 33.76], [2.63, 0.46, 33.45], [-2.17, 8.99, 32.21], [1.44, 2.01, 31.98], [3.81, 2.57, 31.6], [2.5, 0.42, 30.42], [0.04, 0.93, 29.97], [1.36, 3.1, 29.78], [3.73, 2.49, 28.53], [3.84, 0.18, 28.48], [1.45, 0.84, 28.02]], "largest_force_eV_per_A": 0.01}, "run_times": ["structure search with the learned potential PET-MAD and D3 (72 atoms): 94 s on 16 vCPUs (AMD EPYC).", "r²SCAN+rVV10 potentials and edges of a bulk crystal in our DFT code (5 atoms): 6 s on 16 vCPUs (AMD EPYC).", "HSE06 band edges of a bulk crystal in our DFT code (5 atoms): 8 s on 16 vCPUs (AMD EPYC).", "r²SCAN+rVV10 relaxation of a slab in our DFT code, 3 runs (30 to 72 atoms): 26 to 429 s each on 16 vCPUs (AMD EPYC, Intel Xeon).", "r²SCAN+rVV10 single point of a slab in our DFT code, 3 runs (30 to 72 atoms): 51 to 318 s each on 16 vCPUs (Intel Xeon)."]}